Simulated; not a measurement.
{"film": "amorphous In–Ga oxide (In:Ga = 2:1)", "defect": "an added N₂ molecule", "series": "N₂ molecules in amorphous In–Ga oxide (In:Ga = 2:1), from site to site", "method": "Plane-wave PAW DFT in our DFT code, at the one k-point (¼, ¼, ¼) and at the film's own fixed lattice. r²SCAN found the structures, with the middle of a smooth cutoff at 330 eV in the searches and then at 540 eV. HSE06, DD-PBE0 and HISS are single points at those structures, at 510 eV. DD-PBE0 has 1/ε∞ = 0.259 of exact exchange, by the film's calculated ε∞, and HISS is a double range-separated hybrid. An even number of electrons was relaxed without spin, and then tested for a lower magnetic state in r²SCAN, but not in the hybrids. \"HSE06, relaxed\" is no single point, but has each structure converged again in HSE06. At each charge DFT relaxed starting structures about the site. Where a first round of those gave a form of the wanted sort, with an even number of electrons, a learned potential proposed more. The lowest form of that sort was taken, which needn't be the lowest in the cell. Where hops were searched, it then settled, step by step, into any lower minimum that it reaches with its charge kept, either over less than 0.2 eV or, if that minimum is no hop away, by a way no higher than its lowest hop. The film wasn't annealed about it. Only whole, neutral N₂ was searched. The first starts lay within about 3.5 Å of the chosen O, and were followed wherever they relaxed to. No dispersion correction was added, which would lower a molecule's energy in the film. Its turning and rattling are treated as harmonic vibrations, which is crude in a wide void. A hop moves the defect by over 1.5 Å, or changes which anions are bonded to each other. It keeps its charge all the way, and in r²SCAN has a barrier back of at least 0.15 eV. Ways on which the charge leaves for a band weren't aimed at, and don't count. A hop may only cross the void that it's in, and leaving that can take several times as much, so the lowest doesn't show how mobile it is. It starts beside its cell's widest void, so the barriers to leaving that are probably higher than those between narrower places. A hop's barrier is r²SCAN's highest saddle over the start, with no zero-point energy or correction for images. Where it has several, those within 0.1 eV of that one were tested too, and some lower ones, as where its prefactor is large. Its rate adds the waiting time over any of them that lengthens the wait by a quarter or more in some method. An untested one may still be the slowest. A rate is along that one way, and counts no time in any minimum but the start. A hop's end may fall further. A single hop may be undone, so these aren't the activation energies of diffusion. Climbing-image nudged elastic bands (NEBs) ran towards the likeliest neighbouring minima. A saddle was sought at each hump, and any that converged was relaxed down both sides, until saddles, or NEBs with no hump, joined the two ends, or a few rounds had run. The lowest hops found are given, with each sort of end in turn. Rates are from harmonic transition-state theory with quantum modes and no thermal expansion, times Skodje and Truhlar's tunnelling factor for a parabolic barrier. A prefactor is one saddle's rate divided by exp(−barrier/kT), so it includes the zero-point energy, which the barrier leaves out. Every method's rate has r²SCAN's prefactor, in which any other mode within 15 cm⁻¹ of zero counts as 15. The modes are the whole cell's, at the lower cutoff. Structures and charges are r²SCAN's. A way that was still unjoined after a few rounds of NEBs was dropped, unless those put it under every joined hop, in which case more were run. In, Ga and Zn count as bonded to O, F or N within 2.65, 2.35 and 2.5 Å, and to Cl within 0.35 more. Two anions are bonded within 2.1 Å, or 2.3 with Cl. A metal's count of O leaves out an added O₂. Its bond to O is broken or made if it passes that length by 0.15 Å on both sides.", "film's_making": "The film is modelled by 8 cubic, periodic and stoichiometric cells of 180 atoms, with no surface and no hydrogen of their own. A learned potential cooled each from a melt, at 10 K/ps from 1,900 to 700 K, at no pressure. r²SCAN relaxed the cells to zero pressure, though a cube keeps a shear stress of about 1 GPa, and aged them: it put a vacancy (neutral, and +2) or a proton at each O, or a hydride beside each metal atom, relaxed, undid that and relaxed again, and kept any form that was over 0.04 eV lower with no O–O or metal–metal bond. A wider search can still find lower ones. A sputtered or ALD film isn't made so, and its structure may differ.", "known_errors": "At 14 sites of seven such defects in two compositions, r²SCAN's search was repeated with about twice the starts and paths. Two, of F and Cl in an O's place, found lower starts and hadn't ended. Of the others' 14 lowest barriers, eight stayed within 0.05 eV, and six fell, by 3 to 23%, so a lower hop is often missed. Converged again in cells four times as large, in r²SCAN at the lower cutoff, 13 barriers moved by 0.06 eV (root mean square; 4% of their mean), and one of them by about 20%. Another, which moves 26 atoms, didn't converge there. At the same structures, 94 r²SCAN barriers, none of them O₂'s, differed in VASP by 0.05 eV (root mean square; 4% of their mean), and the oxide ion's by 9%. Against the RPA at the same structures, 131 barriers of F, Cl, N₂ and the oxide ion differed by 8% in r²SCAN, 4% in HSE06, 5% in DD-PBE0 and 14% in HISS (root mean squares, over their mean of 1.3 eV). These defects' prefactors weren't tested, and nor was the harmonic approximation.", "lab_check": "We know of no measured barrier or rate that is surely this defect's, so these values are unchecked.", "cell": {"atoms": "In48 Ga24 O108", "side_Å": 13.19, "film's_density_g/cm³": 6.44}, "site": "cell 4, site 137, an O that was chosen beside its cell's widest void", "charges": [{"charge": "0", "start": {"it_is": "an N₂ molecule", "bonds": ["N–N at 1.098 Å"], "its_anions": [{"atom": "N", "its_metals_(and_how_many_O_each_has)": "none", "Bader_charge_e": -0.06}, {"atom": "N", "its_metals_(and_how_many_O_each_has)": "In at 2.35 Å (4 O)", "Bader_charge_e": -0.05}]}, "search": "12 relaxations at neighbouring places, 17 NEBs and 14 saddles, some of which may be the same", "hops": [{"hop": "N₂ moves to another place", "its_move_Å": 1.99, "saddles_on_the_way": 2, "film's_change": {"furthest_move": "O by 2.66 Å", "move_over_0.5_Å": "2 O, 2 N and 1 In", "bonds_broken": "2 In–O", "bonds_made": "4 In–O and 1 Ga–O"}, "saddle": {"its_unstable_mode_moves_most": "O", "bonds": ["N–N at 1.101 Å"], "its_anions": [{"atom": "N", "its_metals_(and_how_many_O_each_has)": "In at 2.51 Å (5 O)", "Bader_charge_e": -0.02}, {"atom": "N", "its_metals_(and_how_many_O_each_has)": "In at 2.57 Å (4 O)", "Bader_charge_e": -0.1}], "moving_O's_metals": "Ga at 1.92 Å (5 O), In at 2.05 Å (6 O), In at 2.63 Å (6 O)", "atoms_within_3.5_Å_of_the_moving_O_xyz": "O 0.00 0.00 0.00; Ga -0.56 1.52 -1.03; In -0.61 0.29 1.93; N 1.77 -1.41 -0.11; O -0.83 -0.16 -2.24; O -1.15 2.10 0.65; N 1.45 -2.05 0.73; In -2.21 -1.19 -0.78; O -2.03 -1.42 1.35; In 0.60 -1.69 -2.31; O -0.82 -2.72 -1.23; O 0.63 2.68 -1.89; O 0.94 1.24 3.00", "imaginary_wavenumber_cm⁻¹": 138}, "end": {"it_is": "an N₂ molecule", "bonds": ["N–N at 1.098 Å"], "its_anions": [{"atom": "N", "its_metals_(and_how_many_O_each_has)": "In at 2.59 Å (5 O)", "Bader_charge_e": 0.02}, {"atom": "N", "its_metals_(and_how_many_O_each_has)": "none", "Bader_charge_e": -0.1}]}, "end_over_the_start_eV": {"r²SCAN": 0.21, "HSE06": 0.22, "DD-PBE0": 0.22, "HISS": 0.3, "HSE06, relaxed": 0.2}, "barrier_eV": {"r²SCAN": 2.38, "HSE06": 2.36, "DD-PBE0": 2.37, "HISS": 2.5, "HSE06, relaxed": 2.32}, "barrier's_range_across_methods": {"eV": 0.18, "percent_of_their_mean": 8}, "zero-point_change_eV": 0.0, "rates": {"100 °C": {"prefactor_THz": 20.0, "log10_of_the_rate_per_second": {"r²SCAN": -18.8, "HSE06": -18.6, "DD-PBE0": -18.8, "HISS": -20.4, "HSE06, relaxed": -18.0}, "range_in_decades": 2.4}, "250 °C": {"prefactor_THz": 22.0, "log10_of_the_rate_per_second": {"r²SCAN": -9.6, "HSE06": -9.4, "DD-PBE0": -9.5, "HISS": -10.7, "HSE06, relaxed": -9.0}, "range_in_decades": 1.7}, "400 °C": {"prefactor_THz": 22.0, "log10_of_the_rate_per_second": {"r²SCAN": -4.4, "HSE06": -4.4, "DD-PBE0": -4.4, "HISS": -5.4, "HSE06, relaxed": -4.0}, "range_in_decades": 1.4}}}], "notes": ["r²SCAN's search also met a minimum 0.22 eV under the start, with the defect 3.7 Å away and 12 of the atoms moved by over 0.5 Å."]}], "note_on_the_runs": "A run of rough relaxations has up to four, with the time of all and the steps of the longest.", "run_times": ["rough r²SCAN relaxations of a search, in our DFT code, 3 runs (182 atoms): 771 to 1,125 s each on 4 vCPUs (AMD EPYC, Intel Xeon).", "rough r²SCAN bands, with their saddles and descents, in our DFT code, 17 runs (182 atoms): 296 to 12,826 s each on 4 vCPUs (AMD EPYC, Intel Xeon).", "r²SCAN saddle search and single point, in our DFT code (182 atoms): 594 s on 8 vCPUs (AMD EPYC).", "single points in HSE06, DD-PBE0, HISS, with the search for lower states, in our DFT code, 2 runs (182 atoms): 40 to 41 s each on one H100.", "HSE06 saddle search and single point, in our DFT code (182 atoms): 36 s on one H100.", "r²SCAN relaxation and single point, in our DFT code (182 atoms): 531 s on 8 vCPUs (AMD EPYC).", "HSE06 relaxation and single point, in our DFT code (182 atoms): 25 s on one H100.", "the whole cell's rough r²SCAN force constants, by finite differences, in our DFT code, 2 runs (182 atoms): 236 to 243 s each on one H100."]}